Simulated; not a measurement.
{"formula": "HgSc(CO3)2", "space_group": "P-1", "property": "orbital make-up of the electronic states", "method": {"name": "r²SCAN, with Löwdin's projections of the states", "program": "our DFT code", "known_error": "In our tests on 61 crystals, our DFT code and VASP agreed within 0.05 eV on a centre and 1 point on a share nine times in ten, but another choice of orbitals often changes a share by 10 to 60% of itself, and typically moves a centre by 0.1 eV, or by 0.3 for an early metal's d and 0.7 for a metal's p."}, "notes": ["Our DFT code projects the states on free atoms' orbitals, made orthogonal by Löwdin's method, and our own script averages over energy, so counts and shares are approximate.", "A shell's centre is the mean energy of the middle 80% of its filled states, over all its element's atoms, and its marks are the means around their 10% and 90% points. Its count includes its share of the bonds, so a formally empty shell has one too.", "What a shell has below the lowest energy that is counted, as in the 2s bands of N, O and F, is left out, so its count can be short.", "Energies are from the valence-band top, and states are counted down to −12 eV, or −17 for Hg 5d. A shell may have gaps between its marks, so its centre is a mean and needn't be a level. Weight in a distant band can pull a mark far out, and the centre too.", "The shares of the highest filled and the lowest empty state are means over any states that are degenerate with them. Those within 0.3 eV can differ, since a flatter band nearby can outweigh that state.", "The d shell of Sc is wide enough to take in part of the neighbours' states, so its weight in the filled states can be too high.", "These states are calculated without spin–orbit coupling, which would split Hg 5d.", "The remaining notes are on the crystal's structure and ground state.", "The gap in r²SCAN is typically 20 to 30% too narrow, by our tests."], "structure": {"cell": {"a": 6.165, "b": 6.37, "c": 6.583, "alpha": 74.79, "beta": 88.84, "gamma": 80.32}, "sites": [["Hg", "2i", 0.1175, 0.0887, 0.3479], ["Sc", "2i", 0.3146, 0.3433, 0.7747], ["C", "2i", 0.1992, 0.5942, 0.2893], ["C", "2i", 0.4336, 0.8166, 0.8083], ["O", "2i", 0.0219, 0.627, 0.181], ["O", "2i", 0.238, 0.4331, 0.4565], ["O", "2i", 0.3371, 0.6647, 0.7837], ["O", "2i", 0.3416, 0.0168, 0.7559], ["O", "2i", 0.3413, 0.7225, 0.2322], ["O", "2i", 0.3624, 0.2343, 0.1126]], "relaxed_in": "r²SCAN", "starting_structure": "a guess, made by putting other elements into another crystal's structure, and relaxing or resizing it with learned potentials"}, "values": {"filled_shells": {"Hg 5d": {"electrons_per_atom": 9.9, "centre_eV": -5.02, "lower_mark_eV": -6.3, "upper_mark_eV": -4.0}, "Sc 3d": {"electrons_per_atom": 1.2, "centre_eV": -4.27, "lower_mark_eV": -8.2, "upper_mark_eV": -1.2}, "C 2p": {"electrons_per_atom": 1.4, "centre_eV": -6.44, "lower_mark_eV": -7.3, "upper_mark_eV": -5.0}, "O 2p": {"electrons_per_atom": 4.8, "centre_eV": -3.54, "lower_mark_eV": -7.7, "upper_mark_eV": -0.8}}, "shares_within_0.3_eV_of_the_valence_band_top_percent": {"O 2p": 64, "Hg 5d": 1, "Sc 3d": 1, "the rest": 33}, "shares_within_0.3_eV_of_the_conduction_band_bottom_percent": {"O 2p": 12, "Sc 3d": 4, "C 2p": 4, "Hg 5d": 3, "the rest": 77}, "shares_of_the_highest_filled_state_percent": {"O 2p": 54, "Hg 5d": 1, "the rest": 44}, "shares_of_the_lowest_empty_state_percent": {"O 2p": 11, "Sc 3d": 6, "C 2p": 5, "Hg 5d": 3, "the rest": 75}}, "ground_state": {"method": "r²SCAN", "program": "our DFT code", "energy_above_hull_meV_per_atom": 0, "magnetic_order": "none"}, "notes_on_the_results": {"notes": ["The rest of the states lies in shells that aren't named, such as most elements' outer s, or in no orbital, as between the atoms. At the conduction-band bottom and highest filled state it is so large that the named shells are a poor description. Most metals' empty p shells aren't projected on, so their neighbours' counts and shares take in part of that weight."]}, "run_times": {"this_property": ["Our DFT code, r²SCAN single point with density of states (20 atoms, 4×4×4 k-mesh, 9×9×9 k-mesh for the density of states): 34 s on 16 vCPUs (AMD EPYC)."]}}